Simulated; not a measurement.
{"material": "P4/mmm Ba₂Nb₅O₉(001) on R-3m TlBiS₂(10-14)", "family": "metals on semiconductors and insulators", "design": {"substrate": "TlBiS2", "film": "Ba2Nb5O9", "fit": 1}, "method": "One abrupt interface between two stoichiometric slabs in vacuum, at 0 K, with the film strained to the substrate. Indices are on the axes of each space group's standard setting. Each crystal was relaxed beforehand in r²SCAN+rVV10 in VASP. The learned potential PET-MAD ranked its faces and endings, and with D3 chose the arrangement, and but for magnetic metals and some other magnets set the film's thinning and inner displacements and each slab's far face, which DFT holds as they are. r²SCAN+rVV10 in our DFT code (PAW, 480 eV, dipole correction) relaxed up to 6 Å on each side of the interface, and the same atoms of each slab alone, for up to three pairs of endings. The values are those of the pair with the highest work of separation less the cost of its two cuts, which is the potential's less what the bare slabs gain in DFT. Band edges are those of the unstrained bulk crystals in HSE06, plus any spin–orbit shift, lined up by the atoms' potentials in each slab's middle, and followed to the interface along any field there. The spin–orbit shifts of TlBiS₂ are HSE06's own, on that build. They're how far the whole zone's edges move, against the mean potential, when the coupling is turned on.", "check_against_measurements": {"summary": "The barriers were compared with published measurements on 249 pairs, whatever face was measured and with a pair's two barriers related by its measured gap, and were 0.45 eV off for electrons and 0.53 for holes (root mean square), with the largest misses on wide gaps. Their differences between two substrates under one metal beat predicting none, though for electrons only narrowly without the gaps of over 5 eV, but those between two metals on one substrate didn't: they were 0.44 eV off against 0.38, though 70% of those measured at 0.2 eV or more had the right sign. The works were compared with those of 62 pairs, mostly from liquid drops on ceramics or glass and then raised by 28% (the median by which the solid metals' calculated surface energies exceed their liquids' measured surface tensions), and were 0.76 J/m² too high on average, most of all on nitrides, SiC and diamond, and their differences were worse than predicting none (1.04 against 0.54 J/m²). The dipole is unchecked. Where two metals' barriers were calculated to differ by 0.65 eV or more, the measured difference was typically a third of that, so a ranking of metals is the calculation's, and may not hold in real contacts. The 25 electron barriers that were calculated at 0.6 eV or less, with 1.5 eV or more for holes, were 0.5 eV too low on average. About a fifth of the library was added after this comparison: most of its magnets, ordered alloys and semimetals, every crystal of over 24 atoms, and those with Pr, Nd or a noble gas. Eleven electron barriers with those metals, seven of them Cr's, were then 0.77 eV off, or 0.43 without Cr on BN, which was 2.2 eV too low. Three more were stopped unfinished.", "properties": {"electron barrier": {"bar": "missed, with an error in a change of substrate of 0.63 eV, against a bar of 0.40 and 1.31 for predicting no change", "least_change_taken_as_resolved": "0.65 eV"}, "hole barrier": {"bar": "missed, with an error in a change of substrate of 0.80 eV, against a bar of 0.40 and 1.71 for predicting no change", "least_change_taken_as_resolved": "0.8 eV"}}, "failed": {"a barrier's change between two metals on one substrate": "an error of 0.44 eV, against a bar of 0.40 and 0.38 for predicting no change", "work of separation": "an error in a change of 1.04 J/m², against a bar of 0.45 and 0.54 for predicting no change"}}, "known_limit": "Against measurements of liquid metals on crystals with a gap, this method's works of separation did worse than predicting no change. They are those of ideal, clean faces, and can be many times the measured ones, above all on diamond, SiC and nitrides. Our DFT code often warns that a k-mesh, which is shifted off Γ, lacks the crystal's symmetry. For 107 bulk crystals with that warning, the HSE06 gaps were within 0.1 eV of VASP's. Its effect on the slabs is untested.", "warnings": ["Nothing tests how far the two crystals would react in time, or whether this interface could be grown. Other faces, endings or oxygen contents can give very different values."], "caution": "Some of these results are doubtful; see the notes after them.", "substrate": {"formula": "TlBiS2", "space_group": "R-3m", "lattice_lengths_A": [4.101, 4.101, 22.053], "face": "(10-14)", "cells_in_the_ending": 1, "outer_planes_before_relaxing": "TlBiS₂, TlBiS₂ at 3.1 Å", "on_the_relaxed_bare_face": "each element's outermost atom lies at a depth of 0.0 Å for Tl, 0.2 Å for S and 0.3 Å for Bi", "hse06_gap_eV": 0.23, "r2scan_rvv10_gap_without_spin_orbit_coupling_eV": 0.58, "spin_orbit_coupling_included": true, "bare_ionisation_energy_eV": 4.5, "bare_electron_affinity_eV": 4.27}, "film": {"formula": "Ba2Nb5O9", "space_group": "P4/mmm", "lattice_lengths_A": [4.168, 4.168, 12.203], "face": "(001)", "cells_in_the_ending": 1, "outer_planes_before_relaxing": "NbO₂, Nb₂O at 2.1 Å", "on_the_relaxed_bare_face": "each element's outermost atom lies at a depth of 0.0 Å for O, 0.1 Å for Nb and 6.0 Å for Ba", "note": "The lattice lengths are the unstrained crystal's, and the bare levels the strained film's.", "bare_work_function_eV": 3.22}, "fit": "2 cells of Ba₂Nb₅O₉(001) on 1 of TlBiS₂(10-14), with [100] along [1-210], in 35.9 Å² and 64 atoms; the film is strained by +4.9% and −1.6% in the plane and −0.8% along its normal", "values": {"electron_barrier_eV": null, "hole_barrier_eV": null, "work_of_separation_J_per_m2": 1.38, "shortest_distance_across_A": 2.6, "interface_dipole_eV": null}, "standard_errors": {"electron_barrier_eV": null, "hole_barrier_eV": null, "interface_dipole_eV": null}, "definitions": {"electron_barrier_eV": "The substrate's conduction edge less the Fermi level.", "hole_barrier_eV": "The Fermi level less the substrate's valence edge.", "work_of_separation_J_per_m2": "The energy to part the interface into two relaxed slabs, with the film still strained.", "shortest_distance_across_A": "The shortest distance between an atom of the substrate and one of the film.", "interface_dipole_eV": "How far joining raises the film's levels against the substrate's, from where a common vacuum level puts them.", "standard_errors": "Rough allowances for tied endings, a field in a slab, charge in r²SCAN's bands or a semimetal's gap on the k-mesh. They aren't statistical, and leave out the method's own error."}, "search": ["the learned potential PET-MAD, with D3's dispersion, relaxed 32 placings of 2 pairs of endings, and has a work of separation of 1.49 J/m² for this one", "TlBiS₂ ends, before relaxing and in one cell of its face, in TlBiS₂, TlBiS₂ at 3.1 Å", "Ba₂Nb₅O₉ ends, before relaxing and in one cell of its face, in NbO₂, Nb₂O at 2.1 Å"], "other_endings": null, "bonding": "shortest distance across 2.60 Å (Nb–S, the film's atom first); contacts within 1.17 times their covalent radii and 0.7 Å of both atoms' shortest: Nb–S 5.6 per nm² at 2.60–2.65 Å", "structure": {"cell_A": [[4.101, 0.0, 0.0], [0.0, 8.744, 0.0], [0.0, 0.0, 48.0]], "symbols": "S Tl Bi S S Tl Bi S S Tl Bi S S Tl Bi S S Tl Bi S S Tl Bi S S Tl Bi S S Tl Bi S Ba O Nb O O O Ba O O Nb Nb Nb O Nb O O Ba O Nb O O O Ba O O Nb Nb Nb O Nb O O", "substrate_atoms": 32, "positions_from_the_learned_potential_A": [[4.1, 6.5, 7.37], [2.05, 4.0, 7.16], [2.05, 8.3, 7.48], [4.1, 1.66, 7.54], [2.06, 8.42, 10.07], [0.01, 6.01, 10.34], [0.0, 1.71, 10.22], [2.06, 3.6, 10.4], [0.0, 1.54, 13.19], [2.05, 7.87, 13.33], [2.05, 3.5, 13.33], [4.1, 5.46, 13.48], [2.05, 3.46, 16.17], [4.1, 1.05, 16.32], [4.1, 5.42, 16.32], [2.05, 7.38, 16.46], [0.0, 5.39, 19.16], [2.05, 2.98, 19.3], [2.05, 7.35, 19.3], [4.1, 0.56, 19.45], [2.05, 7.31, 22.14], [4.1, 4.9, 22.29], [4.1, 0.53, 22.29], [2.05, 2.49, 22.43], [4.1, 0.41, 25.14], [2.05, 6.74, 25.19], [2.05, 2.31, 25.25], [4.1, 4.28, 25.62], [2.05, 2.32, 28.15], [0.0, 8.66, 28.32], [4.1, 4.32, 28.26], [2.05, 6.22, 28.2], [0.0, 4.26, 40.67], [2.04, 2.06, 40.84], [2.05, 2.07, 38.89], [4.1, 2.07, 38.89], [2.05, 4.25, 38.91], [2.04, 2.07, 36.92], [4.1, 4.26, 36.77], [4.1, 2.07, 34.93], [2.05, 4.26, 34.93], [2.05, 2.07, 34.79], [4.1, 2.07, 32.78], [2.05, 4.25, 32.8], [4.1, 4.26, 32.85], [2.05, 2.09, 30.77], [4.1, 2.08, 30.71], [2.05, 4.26, 30.76], [0.0, 8.63, 40.67], [2.04, 6.43, 40.84], [2.05, 6.45, 38.89], [4.1, 6.45, 38.89], [2.05, 8.63, 38.91], [2.04, 6.44, 36.92], [4.1, 8.63, 36.77], [4.1, 6.45, 34.93], [2.05, 8.63, 34.92], [2.05, 6.45, 34.79], [4.1, 6.44, 32.79], [2.05, 8.64, 32.77], [4.1, 8.63, 32.84], [2.05, 6.43, 30.78], [4.1, 6.43, 30.72], [2.05, 8.63, 30.73]], "relaxed_positions_A": [[4.1, 6.5, 7.37], [2.05, 4.0, 7.16], [2.05, 8.3, 7.48], [4.1, 1.66, 7.54], [2.06, 8.42, 10.07], [0.01, 6.01, 10.34], [0.0, 1.71, 10.22], [2.06, 3.6, 10.4], [0.0, 1.54, 13.19], [2.05, 7.87, 13.33], [2.05, 3.5, 13.33], [4.1, 5.46, 13.48], [2.05, 3.46, 16.17], [4.1, 1.05, 16.32], [4.1, 5.42, 16.32], [2.05, 7.38, 16.46], [0.0, 5.39, 19.16], [2.05, 2.98, 19.3], [2.05, 7.35, 19.3], [4.1, 0.56, 19.45], [2.05, 7.31, 22.14], [4.1, 4.9, 22.29], [4.1, 0.53, 22.29], [2.05, 2.49, 22.43], [4.1, 0.4, 25.14], [2.05, 6.73, 25.21], [2.05, 2.31, 25.29], [4.1, 4.28, 25.63], [2.05, 2.33, 28.09], [-0.0, 8.64, 28.5], [4.1, 4.32, 28.28], [2.05, 6.22, 28.14], [0.01, 4.26, 40.59], [2.04, 2.06, 40.76], [2.05, 2.07, 38.8], [4.1, 2.07, 38.8], [2.05, 4.25, 38.82], [2.05, 2.06, 36.84], [4.1, 4.26, 36.68], [4.1, 2.06, 34.83], [2.05, 4.25, 34.85], [2.05, 2.06, 34.71], [4.1, 2.07, 32.71], [2.05, 4.25, 32.72], [4.1, 4.25, 32.77], [2.05, 2.08, 30.72], [4.1, 2.08, 30.65], [2.05, 4.25, 30.68], [0.01, 8.63, 40.59], [2.04, 6.43, 40.76], [2.05, 6.44, 38.8], [4.1, 6.44, 38.8], [2.05, 8.62, 38.82], [2.05, 6.44, 36.84], [4.1, 8.63, 36.68], [4.1, 6.44, 34.84], [2.05, 8.63, 34.84], [2.05, 6.44, 34.71], [4.1, 6.44, 32.72], [2.05, 8.63, 32.7], [4.1, 8.63, 32.75], [2.05, 6.43, 30.73], [4.1, 6.42, 30.66], [2.05, 8.63, 30.66]], "largest_force_eV_per_A": 0.025}, "notes_on_the_results": {"warnings": ["Spin–orbit coupling may close or invert TlBiS₂'s gap, so its edges may be out by a few tenths of an eV.", "The Fermi level has reached r²SCAN's own conduction band, whose carriers hold it back, so the barriers are less sure. The edges are read just behind the relaxed atoms.", "The comparison with measurements had no search of the whole zone, and took every spin–orbit shift from r²SCAN, so it doesn't test how the edges of TlBiS₂ are found here."], "why_null": "Values of electron_barrier_eV, hole_barrier_eV, interface_dipole_eV and other_endings that aren't known to be sound are left out."}, "run_times": ["structure search with the learned potential PET-MAD and D3 (64 atoms): 143 s on 16 vCPUs (AMD EPYC).", "r²SCAN+rVV10 potentials and edges of a bulk crystal in our DFT code (4 atoms): 7 s on 16 vCPUs (Intel Xeon).", "HSE06 band edges of a bulk crystal in our DFT code (4 atoms): 9 s on 16 vCPUs (Intel Xeon).", "r²SCAN+rVV10 relaxation of a slab in our DFT code, 3 runs (32 to 64 atoms): 91 to 1,493 s each on 16 vCPUs (AMD EPYC, Intel Xeon).", "r²SCAN+rVV10 single point of a slab in our DFT code, 3 runs (32 to 64 atoms): 43 to 650 s each on 16 vCPUs (AMD EPYC, Intel Xeon).", "r²SCAN+rVV10 relaxation of a slab in our DFT code, 2 runs (32 to 64 atoms): 42 to 137 s each on 16 vCPUs (AMD EPYC, Intel Xeon).", "r²SCAN+rVV10 single point of a slab in our DFT code, 2 runs (32 to 64 atoms): 46 to 172 s each on 16 vCPUs (AMD EPYC, Intel Xeon).", "HSE06 band edges of TlBiS₂, at listed points and over the zone, in our DFT code (4 atoms): 13 s on 16 vCPUs (AMD EPYC).", "HSE06 band edges of TlBiS₂ over the zone, without and with spin–orbit coupling, each started from r²SCAN, in our DFT code (4 atoms): 46 s on 16 vCPUs (Intel Xeon)."]}